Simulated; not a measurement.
{"property": "nucleation of a metal on a surface: a small cluster, flat against heaped", "metal": "Mn", "atoms": 3, "substrate": "Mo(110)", "series": ["Mn clusters on Mo(110), by the number of atoms", "Clusters of 3 atoms on Mo(110), by the metal", "Clusters of 3 Mn atoms, by the substrate"], "slab": "The slab was cut from the bulk crystal, and its lowest 48 atoms are held. Its cell has 96 atoms.", "method": "Plane-wave PAW DFT, with a dipole correction, a 3×3 k-mesh and 0.15 eV of Gaussian smearing, from which the energies are extrapolated to none. r²SCAN+rVV10 (cutoff 510 eV) chose the structures. RPBE (420 eV) and PBEsol (420 eV) relaxed those again wherever they give a value, with no wider search. Each of these has its own lattice constant. In the DFT code each final energy had a search for lower electronic states with collinear spins, which doesn't try every magnetic order. There is no spin–orbit, zero-point or thermal term, and no vibrations were calculated. The free atom is in each method's lowest state, which needn't be the real atom's.", "search": "The learned potentials PET-MAD-S v1.6.0 and PET-OMat-S v1.0.0 (with D3) relaxed 200 random, grown and altered starts, and any that split or came within 4.3 Å of its periodic image was dropped. r²SCAN+rVV10 at 450 eV on a 2×2 k-mesh shifted off Γ began to relax 9 of their low structures, and went on with 5, of which 2 had the full settings. A potential also chose some of the relaxations' steps, but every structure here ends on DFT's own forces (at most 0.06 eV/Å, or 0.08 in the other relaxed methods).", "definitions": "A cluster is heaped if an atom sits on top of others, or stands over 1.2 Å above one and clearly further from the slab, so an upright one counts. Any other is called flat, and can be tilted, puckered or even three-dimensional. Either may be a saddle. One under which a bond of the slab has parted counts apart, as reacted. Reactions, alloying and defects weren't searched for. But for their difference, the energies are of the lower of flat and heaped, and a positive binding is a gain.", "known_errors": "This method missed our own marks against measurements. In r²SCAN+rVV10, dimers' binding on metals had a median error of 47% (0.09 eV; always guessing the measured median gives 34%), too strong in 6 of 14, with the right sign in 10 of 11 changes over 0.1 eV. Lone atoms' binding, nearly all on metals, had a median error of 26% (0.53 eV; always guessing the measured median gives 15%), too strong in 21 of 26, with the right sign in 48 of 62 changes over 0.1 eV. Whether the flat cluster of six is the lower gave the observed wetting in 50 of 59 pairs, and wrongly said 'wets' in 9 and 'does not wet' in 0, while guessing that metals alone are wetted gets 50. No nitride, silica or passivated face was among these. A search of twice the effort from another seed, on 25 random pairs of this sort, ended over 0.1 eV lower for 8 of 129 structures and as much higher for 1 (by at most 1.2 eV, or 11% of that one's binding against free atoms). It found 6 forms that the first hadn't, and missed 3. With a denser mesh (and a metal one layer thicker) or a wider sheet, the binding per atom of 12 clusters of four against free atoms moved by at most 0.09 eV (2%). Heaped less flat moved by at most 0.11 eV (10% of its mean size), but for one case whose new search missed the lowest heap, by 2.0 eV.", "energies_eV": {"binding per atom, against lone adatoms": {"r²SCAN+rVV10": 0.17, "RPBE": 0.18, "PBEsol": 0.29}, "binding of the last atom, against a lone adatom": {"r²SCAN+rVV10": 0.33, "RPBE": 0.33, "PBEsol": 0.5}, "binding per atom, against free atoms": {"r²SCAN+rVV10": 3.49, "RPBE": 3.03, "PBEsol": 3.99}}, "agreement_on_the_sign": {"binding per atom, against lone adatoms": "all 3 methods agree"}, "changes_of_form": ["The methods' values for the flat cluster are of unlike magnetic states, whose atoms' moments sum to 13.0 μB in r²SCAN+rVV10, 11.6 μB in RPBE and 9.8 μB in PBEsol."], "forms_not_found": {"heaped": "Of the heaped structures that r²SCAN+rVV10 followed, 1 became flat."}, "structures_in_r²SCAN+rVV10": {"surface_cell_ang": [[10.89, -7.7], [7.26, 10.27]], "flat": {"shape": "planar", "raised_atoms": 0, "distances_between_neighbours_ang": [2.82, 2.83, 3.19], "each_atom's_nearest_in_the_slab_ang": ["Mo 2.58, Mo 2.64, Mo 2.96", "Mo 2.58, Mo 2.64, Mo 2.96", "Mo 2.61, Mo 2.61, Mo 2.88"], "heights_over_the_clean_slab's_highest_atom_but_H_ang": [2.08, 2.08, 2.08], "largest_move_of_a_slab_atom_but_H_ang": 0.08, "bader_charge_e": 0.52, "atoms'_Hirshfeld_moments_muB": [4.3, 4.3, 4.3], "moment_of_the_cell_muB": 11.7, "work_function_eV": 4.23, "binding_within_the_cluster_lifted_off_and_frozen_eV": 1.85, "binding_of_that_frozen_cluster_to_the_slab_eV": 8.61, "distance_to_its_periodic_image_ang": 9.4, "atoms_from_its_middle_ang": ["Mn 0.29 1.75 0.00", "Mn -1.56 -0.85 0.00", "Mn 1.27 -0.90 0.00"], "nearest_slab_atoms_ang": ["Mo -0.69 0.49 -2.03", "Mo 0.18 -2.13 -2.03", "Mo 2.07 0.54 -2.03", "Mo 1.15 3.10 -2.09", "Mo -2.54 -2.11 -2.09", "Mo 2.93 -2.07 -2.04", "Mo -3.41 0.48 -2.04", "Mo -1.59 3.06 -2.04"]}}, "lone_adatom": {"binding_against_the_free_atom_eV": {"r²SCAN+rVV10": 3.31, "RPBE": 2.85, "PBEsol": 3.7}, "in_r²SCAN+rVV10": {"each_atom's_nearest_in_the_slab_ang": ["Mo 2.61, Mo 2.62, Mo 2.99, Mo 2.99"], "heights_over_the_clean_slab's_highest_atom_but_H_ang": [2.07], "largest_move_of_a_slab_atom_but_H_ang": 0.05, "bader_charge_e": 0.24, "atoms'_Hirshfeld_moments_muB": [4.4], "moment_of_the_cell_muB": 3.6, "work_function_eV": 4.46}}, "free_atom's_unpaired_electrons": {"r²SCAN+rVV10": 5.0, "RPBE": 5.0, "PBEsol": 5.0}, "clean_slab_in_r²SCAN+rVV10": {"work_function_eV": 4.75}, "other_runs": "Those of the lone adatom, the clean slab and the other references are in this pair's record of two atoms, and each smaller cluster's in its own.", "run_times": ["search for a cluster's structures on the learned potential PET-MAD-S v1.6.0 (99 atoms): 421 s on 8 vCPUs (Intel Xeon).", "search for a cluster's structures on the learned potential PET-OMat-S v1.0.0 (99 atoms): 469 s on 8 vCPUs (AMD EPYC).", "r²SCAN+rVV10 points of a first look at a cluster (first steps chosen on PET-MAD-S v1.6.0, corrected to them), in the DFT code, 4 runs (99 atoms): 517 to 1,155 s each on 16 vCPUs (Intel Xeon, Intel Xeon 6975P-C).", "r²SCAN+rVV10 points of a first look at a cluster (first steps chosen on PET-OMat-S v1.0.0, corrected to them), in the DFT code, 5 runs (99 atoms): 457 to 742 s each on 16 vCPUs (AMD EPYC, Intel Xeon, Intel Xeon 6975P-C).", "r²SCAN+rVV10 points that relax a cluster (first steps chosen on PET-OMat-S v1.0.0, corrected to them), in the DFT code, 4 runs (99 atoms): 565 to 2,828 s each on 16 vCPUs (AMD EPYC, AMD EPYC 9755, Intel Xeon 6975P-C).", "r²SCAN+rVV10 points that relax a cluster (first steps chosen on PET-MAD-S v1.6.0, corrected to them), in the DFT code (99 atoms): 633 s on 16 vCPUs (AMD EPYC).", "r²SCAN+rVV10 points that relax a cluster, with the search for lower states (first steps chosen on PET-MAD-S v1.6.0, corrected to them), in the DFT code (99 atoms): 3,265 s on 32 vCPUs (AMD EPYC 9755).", "r²SCAN+rVV10 points that relax a cluster, with the search for lower states (first steps chosen on PET-OMat-S v1.0.0, corrected to them), in the DFT code (99 atoms): 2,712 s on 32 vCPUs (AMD EPYC 9755).", "RPBE points that relax a cluster, with the search for lower states (first steps chosen on PET-MAD-S v1.6.0, corrected to them), in the DFT code (99 atoms): 1,682 s on 32 vCPUs (AMD EPYC 9755).", "PBEsol points that relax a cluster, with the search for lower states (first steps chosen on PET-MAD-S v1.6.0, corrected to them), in the DFT code (99 atoms): 1,492 s on 32 vCPUs (AMD EPYC 9755).", "r²SCAN+rVV10 single points of a cluster lifted off its slab, with the search for lower states, in the DFT code (3 atoms): 226 s on 8 vCPUs (AMD EPYC 9755)."]}